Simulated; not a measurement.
{"formula": "Sc5GaSb3", "space_group": "Pnma", "property": "Bader charges", "method": {"name": "r²SCAN, with Bader's analysis of the density", "program": "our DFT code", "known_error": "In our tests on over 100 crystals, our DFT code's and VASP's mean charges of an element differed by 0.01 e in the median, and by about 0.3 e at most, in perchlorates, where our DFT code's match a calculation with all the electrons."}, "notes": ["Sites are numbered by element in the order of the structure's list, and are given only where an element's atoms differ by 0.05 e or more.", "A Bader charge is not an oxidation state: in a salt it's usually smaller, and in an alloy it also counts how the atoms share the space.", "Our own script averages the atoms' charges, and gives any maximum of the density on a bond between two like atoms of a non-metal or metalloid to those atoms.", "Electrons between the atoms, as in an electride, count as an atom's unless the density has a maximum there.", "The values leave out spin–orbit coupling."], "caution": "The crystal's structure or ground state is in some doubt; see the notes after the results.", "values": {"mean_charges_e": {"Sc": 1.47, "Ga": -1.91, "Sb": -1.81}, "charges_of_unlike_sites_e": {"Sc1": 1.41, "Sc2": 1.48, "Sc3": 1.47}, "mean_basin_volumes_Å3": {"Sc": 12.7, "Ga": 29.4, "Sb": 37.7}}, "structure": {"cell": {"a": 7.568, "b": 14.365, "c": 7.585}, "sites": [["Sc", "4c", 0.2262, 0.25, 0.0074], ["Sc", "8d", 0.0648, 0.1153, 0.3191], ["Sc", "8d", 0.1033, 0.6219, 0.1484], ["Ga", "4c", 0.3718, 0.25, 0.3528], ["Sb", "4c", 0.0949, 0.25, 0.6248], ["Sb", "8d", 0.2423, 0.0452, 0.9775]], "relaxed_in": "r²SCAN", "starting_structure": "a guess, made by putting other elements into another crystal's structure, and relaxing or resizing it with learned potentials"}, "ground_state": {"method": "r²SCAN", "program": "our DFT code", "energy_above_hull_meV_per_atom": 0, "magnetic_order": "ferromagnetic", "kind_of_order_is_decided_in_this_method": false}, "notes_on_the_results": {"notes": ["The remaining notes are on the crystal's structure and ground state.", "The magnetic order is undecided, since the lowest states are too close to rank with confidence. DFT often gives a metal weak moments that the real one lacks, so this one's may not be real."]}, "run_times": {"this_property": ["Our DFT code, r²SCAN single point with Bader charges (36 atoms, 120 k-points, spin-polarised): 4.3 min on 16 vCPUs (Intel Xeon)."]}}